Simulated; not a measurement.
{"material": "Cmce BaSiN₂(010) on Fm-3m CeO₂(110)", "family": "junctions of semiconductors and insulators", "design": {"substrate": "CeO2", "film": "BaSiN2", "fit": 1}, "method": "One abrupt interface between two stoichiometric slabs in vacuum, at 0 K, with the film strained to the substrate. Each crystal was relaxed beforehand in r²SCAN+rVV10 in VASP. The learned potential PET-MAD ranked its faces and endings, and with D3 chose the arrangement, and but for a ferromagnet set the film's thinning and inner displacements and each slab's far face, which DFT holds as they are. r²SCAN+rVV10 in our DFT code (PAW, 480 eV, dipole correction) relaxed up to 6 Å on each side of the interface, and the same atoms of each slab alone, for up to three pairs of endings. The values are those of the pair with the highest work of separation less what its two cuts cost in the potential. Band edges are those of the unstrained bulk crystals in HSE06, plus any spin–orbit shift from r²SCAN in VASP, lined up by the atoms' potentials in each slab's middle, and followed to the interface along any field there.", "check_against_measurements": {"summary": "The valence offsets were compared with published measurements on 103 pairs, whatever face was measured, and the conduction offsets on 40, many of them derived from measured gaps. They were 0.91 and 0.93 eV off (root mean square). Half of the valence offsets were within 0.38 eV, but 19 missed by over 1 eV, and the worst by 3.9 eV. Sorted afterwards, those with a face that is said to be made neutral by a partly filled plane, or with a warning of a field, did no better than predicting no change, and those with a gap of over 6 eV were about 1.2 eV off. The work and the dipole are unchecked. About a fifth of the library was added after this comparison: most of its magnets, ordered alloys and semimetals, every crystal of over 24 atoms, and those with Pr, Nd or a noble gas.", "properties": {"valence offset": {"bar": "missed, with a mean error in a change of 0.92 eV, against a bar of 0.35 and 1.76 for predicting no change", "least_change_taken_as_resolved": "0.95 eV"}, "conduction offset": {"bar": "missed, with a mean error in a change of 0.70 eV, against a bar of 0.35 and 1.42 for predicting no change", "least_change_taken_as_resolved": "0.95 eV"}}}, "known_limit": "Our DFT code often warns that a k-mesh, which is shifted off Γ, lacks the crystal's symmetry. For 107 bulk crystals with that warning, the HSE06 gaps were within 0.1 eV of VASP's. Its effect on the slabs is untested.", "warnings": ["Nothing tests whether the two crystals would react, or whether this interface could be grown. Other faces, endings or oxygen contents can give very different values."], "caution": "Some of these results are doubtful; see the notes after them.", "substrate": {"formula": "CeO2", "space_group": "Fm-3m", "lattice_lengths_A": [5.422, 5.422, 5.422], "face": "(110)", "cells_in_the_ending": 1, "outer_planes_before_relaxing": "CeO₂, CeO₂ at 1.9 Å", "hse06_gap_eV": 3.48, "spin_orbit_coupling_included": true, "bare_ionisation_energy_eV": 6.05, "bare_electron_affinity_eV": 2.57}, "film": {"formula": "BaSiN2", "space_group": "Cmce", "lattice_lengths_A": [5.599, 11.371, 7.574], "face": "(010)", "cells_in_the_ending": 1, "outer_planes_before_relaxing": "Ba₂, N₄ at 0.7 Å, Si₂ at 1.3 Å, Si₂ at 2.4 Å", "hse06_gap_eV": 4.14, "spin_orbit_coupling_included": true, "bare_ionisation_energy_eV": 2.02, "bare_electron_affinity_eV": -2.11}, "fit": "1 cell of BaSiN₂(010) on 2 of CeO₂(110), with [100] along [001], in 41.6 Å² and 124 atoms; the film is strained by +1.2% and −3.2% in the plane and +0.9% along its normal", "values": {"valence_offset_eV": 2.15, "conduction_offset_eV": 2.81, "work_of_separation_J_per_m2": 0.87, "shortest_distance_across_A": 2.72, "interface_dipole_eV": -1.88, "alignment": "staggered (type II), with the lower conduction edge in CeO₂ and the higher valence edge in BaSiN₂"}, "standard_errors": {}, "definitions": {"valence_offset_eV": "The film's valence edge less the substrate's.", "conduction_offset_eV": "The film's conduction edge less the substrate's.", "work_of_separation_J_per_m2": "The energy to part the interface into two relaxed slabs, with the film still strained.", "shortest_distance_across_A": "The shortest distance between an atom of the substrate and one of the film.", "interface_dipole_eV": "How far joining raises the film's levels against the substrate's, from where a common vacuum level puts them."}, "search": ["the learned potential PET-MAD, with D3's dispersion, relaxed 32 placings, and has a work of separation of 1.10 J/m² for this one", "CeO₂ ends, before relaxing and in one cell of its face, in CeO₂, CeO₂ at 1.9 Å", "BaSiN₂ ends, before relaxing and in one cell of its face, in Ba₂, N₄ at 0.7 Å, Si₂ at 1.3 Å, Si₂ at 2.4 Å"], "other_endings": [], "bonding": "shortest distance across 2.72 Å (Ba–O, the film's atom first); contacts within 1.17 times their covalent radii and 0.7 Å of both atoms' shortest: Ba–O 9.6 per nm² at 2.72–2.96 Å, Ba–Ce 4.8 per nm² at 3.36–3.48 Å", "structure": {"cell_A": [[0.0, 5.422, 0.0], [-7.668, 0.0, 0.0], [0.0, 0.0, 53.76]], "symbols": "Ce O O Ce O O Ce O O Ce O O Ce O O Ce O O Ce O O Ce O O Ce O O Ce O O Ce O O Ce O O Ce O O Ce O O Ce O O Ce O O Ce O O Ce O O Ce O O Ce O O Ba Ba N N N N Si Si Si Si N N N N Ba Ba Ba Ba N N N N Si Si Si Si N N N N Ba Ba Ba Ba N N N N Si Si Si Si N N N N Ba Ba Ba Ba N N N N Si Si Si Si N N N N Ba Ba", "substrate_atoms": 60, "positions_from_the_learned_potential_A": [[-1.92, 2.71, 6.66], [-3.84, 3.99, 6.53], [-7.67, 1.42, 6.53], [-3.83, 5.42, 8.29], [-1.91, 1.36, 8.4], [-1.92, 4.06, 8.4], [-1.92, 2.71, 10.37], [-3.84, 4.06, 10.32], [-3.83, 1.35, 10.32], [-0.0, 0.0, 12.23], [-1.92, 1.36, 12.23], [-1.92, 4.07, 12.23], [-1.92, 2.71, 14.15], [-0.0, 4.07, 14.15], [-3.83, 1.36, 14.15], [-3.83, 0.0, 16.06], [-1.92, 1.36, 16.06], [-1.92, 4.07, 16.06], [-1.92, 2.71, 17.98], [-3.83, 4.07, 17.98], [-0.0, 1.36, 17.98], [-3.82, 0.0, 19.85], [-1.93, 1.35, 19.91], [-1.92, 4.07, 19.91], [-1.93, 2.72, 21.94], [-3.84, 4.08, 21.85], [-3.83, 1.35, 21.85], [-3.88, 5.42, 23.61], [-1.88, 1.29, 23.75], [-1.89, 4.16, 23.74], [-5.75, 2.71, 6.66], [-0.01, 3.99, 6.53], [-3.83, 1.42, 6.53], [-7.67, 5.42, 8.29], [-5.75, 1.36, 8.4], [-5.75, 4.06, 8.4], [-5.75, 2.71, 10.37], [-0.0, 4.06, 10.32], [-7.67, 1.35, 10.32], [-3.83, 0.0, 12.23], [-5.75, 1.36, 12.23], [-5.75, 4.07, 12.23], [-5.75, 2.71, 14.15], [-3.83, 4.07, 14.15], [0.0, 1.36, 14.15], [0.0, 0.0, 16.06], [-5.75, 1.36, 16.06], [-5.75, 4.07, 16.06], [-5.75, 2.71, 17.98], [0.0, 4.07, 17.98], [-3.83, 1.36, 17.98], [-0.02, 5.42, 19.83], [-5.74, 1.35, 19.9], [-5.74, 4.06, 19.9], [-5.73, 2.71, 21.83], [-7.67, 4.07, 21.79], [-0.0, 1.35, 21.78], [-7.66, 0.01, 23.49], [-5.78, 1.33, 23.71], [-5.77, 4.11, 23.71], [-5.66, 0.08, 47.22], [-2.48, 2.79, 47.23], [-2.82, 0.08, 46.44], [-5.33, 2.79, 46.44], [-0.24, 4.14, 46.4], [-0.24, 1.43, 46.4], [-1.13, 0.08, 45.88], [-7.02, 2.79, 45.88], [-3.25, 0.08, 44.72], [-4.9, 2.79, 44.72], [-4.08, 1.43, 44.11], [-4.07, 4.14, 44.12], [-1.56, 0.08, 44.16], [-6.59, 2.79, 44.16], [-6.52, 0.07, 43.4], [-1.63, 2.79, 43.4], [-5.48, 2.78, 41.47], [-2.68, 0.09, 41.47], [-2.78, 2.78, 40.71], [-5.38, 0.07, 40.71], [-0.25, 1.43, 40.72], [-0.25, 4.14, 40.72], [-1.09, 2.78, 40.14], [-7.07, 0.07, 40.14], [-3.23, 2.78, 39.0], [-4.93, 0.07, 39.0], [-4.08, 4.14, 38.42], [-4.08, 1.43, 38.42], [-1.54, 2.78, 38.43], [-6.62, 0.07, 38.43], [-6.51, 2.79, 37.67], [-1.65, 0.06, 37.67], [-5.48, 0.06, 35.73], [-2.68, 2.8, 35.73], [-2.78, 0.07, 34.98], [-5.38, 2.78, 34.98], [-0.25, 4.14, 34.99], [-0.25, 1.43, 34.99], [-1.09, 0.07, 34.41], [-7.07, 2.78, 34.41], [-3.23, 0.07, 33.27], [-4.93, 2.78, 33.26], [-4.08, 1.43, 32.68], [-4.08, 4.14, 32.69], [-1.54, 0.07, 32.69], [-6.62, 2.78, 32.69], [-6.51, 0.08, 31.94], [-1.65, 2.77, 31.94], [-5.45, 2.78, 29.93], [-2.69, 0.08, 30.0], [-2.75, 2.8, 29.27], [-5.37, 0.07, 29.24], [-0.23, 1.42, 29.34], [-0.22, 4.15, 29.35], [-1.05, 2.79, 28.72], [-7.07, 0.07, 28.7], [-3.15, 2.8, 27.51], [-4.94, 0.07, 27.51], [-4.04, 4.15, 26.99], [-4.04, 1.43, 27.02], [-1.46, 2.8, 27.03], [-6.64, 0.07, 26.98], [-6.28, 2.76, 25.98], [-1.71, 0.09, 26.36]], "relaxed_positions_A": [[-1.92, 2.71, 6.66], [-3.84, 3.99, 6.53], [-7.67, 1.42, 6.53], [-3.83, 5.42, 8.29], [-1.91, 1.36, 8.4], [-1.92, 4.06, 8.4], [-1.92, 2.71, 10.37], [-3.84, 4.06, 10.32], [-3.83, 1.35, 10.32], [0.0, 0.0, 12.23], [-1.92, 1.36, 12.23], [-1.92, 4.07, 12.23], [-1.92, 2.71, 14.15], [0.0, 4.07, 14.15], [-3.83, 1.36, 14.15], [-3.83, 0.0, 16.06], [-1.92, 1.36, 16.06], [-1.92, 4.07, 16.06], [-1.92, 2.71, 17.98], [-3.83, 4.07, 17.98], [0.0, 1.36, 17.98], [-3.82, 0.0, 19.88], [-1.93, 1.36, 19.91], [-1.92, 4.07, 19.91], [-1.93, 2.72, 21.94], [-3.83, 4.08, 21.86], [-3.83, 1.35, 21.86], [-3.87, 5.43, 23.65], [-1.87, 1.3, 23.75], [-1.89, 4.16, 23.75], [-5.75, 2.71, 6.66], [-0.01, 3.99, 6.53], [-3.83, 1.42, 6.53], [-7.67, 5.42, 8.29], [-5.75, 1.36, 8.4], [-5.75, 4.06, 8.4], [-5.75, 2.71, 10.37], [-0.0, 4.06, 10.32], [-7.67, 1.35, 10.32], [-3.83, 0.0, 12.23], [-5.75, 1.36, 12.23], [-5.75, 4.07, 12.23], [-5.75, 2.71, 14.15], [-3.83, 4.07, 14.15], [0.0, 1.36, 14.15], [0.0, 0.0, 16.06], [-5.75, 1.36, 16.06], [-5.75, 4.07, 16.06], [-5.75, 2.71, 17.98], [0.0, 4.07, 17.98], [-3.83, 1.36, 17.98], [-0.01, 5.43, 19.85], [-5.74, 1.36, 19.91], [-5.74, 4.07, 19.91], [-5.73, 2.72, 21.85], [-7.66, 4.07, 21.8], [0.0, 1.37, 21.79], [-7.64, 0.02, 23.52], [-5.78, 1.33, 23.72], [-5.77, 4.12, 23.72], [-5.66, 0.07, 47.17], [-2.49, 2.78, 47.18], [-2.82, 0.07, 46.39], [-5.33, 2.78, 46.39], [-0.25, 4.14, 46.35], [-0.24, 1.43, 46.35], [-1.13, 0.07, 45.83], [-7.03, 2.78, 45.83], [-3.25, 0.07, 44.67], [-4.91, 2.78, 44.67], [-4.08, 1.42, 44.06], [-4.07, 4.13, 44.07], [-1.56, 0.07, 44.11], [-6.59, 2.78, 44.11], [-6.53, 0.07, 43.35], [-1.63, 2.78, 43.35], [-5.48, 2.77, 41.42], [-2.68, 0.08, 41.42], [-2.78, 2.78, 40.67], [-5.38, 0.07, 40.66], [-0.25, 1.42, 40.67], [-0.25, 4.13, 40.67], [-1.1, 2.78, 40.09], [-7.07, 0.06, 40.09], [-3.24, 2.78, 38.95], [-4.93, 0.07, 38.95], [-4.08, 4.13, 38.37], [-4.08, 1.42, 38.38], [-1.55, 2.78, 38.38], [-6.62, 0.06, 38.38], [-6.52, 2.78, 37.62], [-1.65, 0.06, 37.62], [-5.48, 0.06, 35.69], [-2.68, 2.79, 35.69], [-2.78, 0.07, 34.93], [-5.38, 2.78, 34.93], [-0.25, 4.13, 34.94], [-0.25, 1.42, 34.94], [-1.1, 0.07, 34.36], [-7.07, 2.78, 34.36], [-3.24, 0.07, 33.22], [-4.93, 2.78, 33.22], [-4.08, 1.42, 32.64], [-4.08, 4.13, 32.64], [-1.55, 0.07, 32.65], [-6.62, 2.77, 32.64], [-6.52, 0.07, 31.89], [-1.65, 2.77, 31.89], [-5.46, 2.78, 29.92], [-2.71, 0.07, 29.98], [-2.77, 2.78, 29.21], [-5.38, 0.06, 29.19], [-0.24, 1.41, 29.27], [-0.24, 4.14, 29.28], [-1.06, 2.78, 28.66], [-7.07, 0.06, 28.65], [-3.17, 2.78, 27.46], [-4.96, 0.06, 27.46], [-4.06, 4.14, 26.94], [-4.06, 1.41, 26.96], [-1.47, 2.77, 26.97], [-6.65, 0.06, 26.92], [-6.3, 2.76, 26.01], [-1.72, 0.07, 26.39]], "largest_force_eV_per_A": 0.021}, "notes_on_the_results": {"warnings": ["Alone, the slab of BaSiN₂ has states deep in its gap, as a face that isn't fully reconstructed does. Its bare levels, the dipole and the work may therefore be far from a real surface's."]}, "run_times": ["structure search with the learned potential PET-MAD and D3 (124 atoms): 316 s on 16 vCPUs (AMD EPYC).", "r²SCAN+rVV10 potentials and edges of a bulk crystal in our DFT code (3 atoms): 14 s on 16 vCPUs (AMD EPYC).", "HSE06 band edges of a bulk crystal in our DFT code (3 atoms): 74 s on 16 vCPUs (AMD EPYC).", "r²SCAN+rVV10 potentials and edges of a bulk crystal in our DFT code (16 atoms): 5 s on 16 vCPUs (AMD EPYC).", "HSE06 band edges of a bulk crystal in our DFT code (16 atoms): 11 s on 16 vCPUs (Intel Xeon).", "r²SCAN+rVV10 relaxation of a slab in our DFT code, 2 runs (60 to 124 atoms): 815 to 3,519 s each on 16 vCPUs (AMD EPYC, Intel Xeon).", "r²SCAN+rVV10 single point of a slab in our DFT code, 2 runs (60 to 124 atoms): 184 to 2,829 s each on 16 vCPUs (AMD EPYC).", "r²SCAN+rVV10 relaxation of a slab in our DFT code (64 atoms): 65 s on 16 vCPUs (Intel Xeon).", "r²SCAN+rVV10 single point of a slab in our DFT code (64 atoms): 91 s on 16 vCPUs (AMD EPYC)."]}